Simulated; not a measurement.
{"property": "binding of a point defect to a dislocation", "host": "Mo", "host_structure": "bcc", "dislocation": "⟨100⟩ edge dislocation", "burgers_vector": "⟨100⟩, 3.13 Å long", "line": "⟨011⟩", "glide_plane": "{011}", "defect": "interstitial C", "series": ["Interstitials at the ⟨100⟩ edge dislocation in Mo, by defect", "Interstitial C at the dislocations of Mo, by dislocation", "Interstitial C at the ⟨100⟩ edge dislocation in bcc elements, by host"], "definition": "The defect's energy in the perfect crystal less that at its best place found at the core, each over the same cell without it, so that a positive value means attraction. The defect is defined by the atoms added and removed, and may take any shape.", "cell": "A periodic cell of 588 atoms, 8.9 Å long along the line, has two straight dislocations of opposite sign. Each lies 20 Å from the nearest other, and the cell was strained to cancel its mean normal stresses across the line, which leaves shear stresses of up to 0.5 GPa. One dislocation takes the defect.", "method": "Plane-wave PAW DFT in our DFT code, at 0 K, with no vibrations or spin–orbit coupling. Every run has a cutoff of 330 eV (the middle of its fade, and below the program's default for many elements) and Gaussian smearing of 0.25 eV. PBEsol relaxed the structures, at its own lattice. The values in r²SCAN and RPBE are single points on those, scaled to each one's own volume. Each supercell's energy follows our DFT code's search for lower electronic states, magnetic ones included. The reference is a perfect supercell of 252 atoms with the same length along the line. Forces are under 0.02 eV/Å, with the atoms over 11 Å across the line from the defect held, on a 1×1×2 k-mesh that is shifted by a quarter step. Half-shifted meshes of 2×2×7 and 3×3×7 in the two cells, run from the same moments with no new search, change PBEsol's binding by +0.01 eV, which is added to each method's value. They also decide between places within 0.08 eV.", "search": "At the core the learned potential PET-MAD made 88 relaxations, from unlike hollows and other places and from random leaps. DFT relaxed 4 structures: the lowest of those. The perfect crystal was searched likewise, with 1 in DFT.", "known_errors": "This kind of calculation narrowly missed its check against measurements. r²SCAN gave 9 of 13 bindings within a factor of 1.5 (median error 18%), while H in Al, N in Fe, O in Ta and Ag in Al were 36 to 70% too weak. Differences between like cases had 13 of 16 signs right, but a median error of 53%, where 50% was allowed. That covers only the hosts Al, Fe, Ni, Cu, Ag, Ta and W. In a test with embedded-atom potentials, this cell bound a vacancy 3% more strongly in W and 0% more strongly in Fe than a cell over twice as wide. In 5 DFT repeats, a line at least half as long again changed the binding by 0.015 eV (3%) on average. In 11 random cases, a search twice as wide and from another seed changed none by over 0.03 eV (3%). On nine bindings in Al, Cu, Mo and W, eight of them in smaller cells, r²SCAN in VASP differed by 0.012 eV (2%) on average, and by at most 0.035 eV (9%). On 27 in Al, Nb and Ta it differed by 0.029 eV (4%) on average, and most for Fe, whose moments differed too: by 0.12 eV (14%) in Ta, and by 0.23 eV in Nb, where our DFT code found no binding. In 58 tests of r²SCAN, PBEsol and RPBE on small cells, these settings gave forces within 0.5% of those at 600 eV with the default cores.", "binding_energy_eV": {"PBEsol": 2.57, "r²SCAN": 2.65, "RPBE": 2.41}, "agreement": "All find attraction. They span 0.24 eV, or 9% of their mean size.", "by_place": {"about": "PBEsol's binding at each unlike place that it relaxed, on the relaxations' mesh, plus the finer meshes' change of the best place's binding. So the other rows can be 0.1 eV off.", "columns": ["x from the core's middle (Å)", "y", "the clean site's volume (% over the crystal's)", "nearest atoms", "binding (eV)"], "rows": [[-0.8, 3.1, 14.4, "6 Mo at 2.08–2.14 Å", 2.57], [0.8, 0.9, 14.0, "7 Mo at 2.09–2.38 Å", 2.29], [-2.6, 3.3, 8.2, "6 Mo at 2.08–2.15 Å", 2.21], [-0.9, 0.9, 15.3, "6 Mo at 2.13–2.34 Å", 2.0]]}, "structures_in_PBEsol": {"about": "Of the main states. Atoms are given in Å from the guest, with z along the line, and at the core y normal to {011}. The crystal's nearest neighbours are 2.71 Å apart. An interstitial's clean site is the six nearest atoms of the clean cell. A Löwdin charge depends on its basis, and suits only a comparison of the two places.", "clean_core": {"atoms_unlike_the_crystal's_by_common_neighbour_analysis_in_4.43_ang_of_line": {"other": 12}}, "at_the_core": {"ang_from_the_core's_middle": 3.2, "side": "away from the extra half-plane (stretched)", "clean_site's_Voronoi_volume_percent_over_the_crystal's": 14.4, "nearest_atoms": "6 Mo at 2.08–2.14 Å", "host_atoms_that_moved_over_0.3_bonds": 0, "Lowdin_charge_e": -0.74, "moment_added_to_the_cell_muB": 0.0, "atoms": ["C 0.00 0.00 0.00", "Mo 2.08 -0.09 0.00", "Mo -0.74 -1.98 0.00", "Mo 0.10 -0.03 2.13", "Mo 0.10 -0.04 -2.13", "Mo -0.01 2.14 0.00", "Mo -2.12 0.26 0.00", "Mo 1.71 2.16 -2.22", "Mo 1.71 2.16 2.22", "Mo -1.70 2.29 2.22", "Mo -1.70 2.29 -2.22", "Mo -2.26 -1.87 2.22", "Mo -2.26 -1.87 -2.22", "Mo 2.33 -2.08 2.26", "Mo 2.33 -2.08 -2.26", "Mo 3.38 2.24 0.00"]}, "in_the_perfect_crystal": {"nearest_atoms": "6 Mo at 1.95–2.15 Å", "host_atoms_that_moved_over_0.3_bonds": 0, "Lowdin_charge_e": -0.7, "moment_added_to_the_cell_muB": 0.0, "atoms": ["C 0.00 0.00 0.00", "Mo 0.00 -1.38 -1.38", "Mo 0.00 1.38 1.38", "Mo 1.52 1.08 -1.06", "Mo -1.52 -1.08 1.06", "Mo 1.52 -1.07 1.07", "Mo -1.52 1.08 -1.07", "Mo 0.00 -1.10 3.31", "Mo 0.00 1.10 -3.31", "Mo 0.00 3.35 -1.07", "Mo 0.00 -3.35 1.07", "Mo -3.13 1.13 1.13", "Mo 3.13 -1.13 -1.13", "Mo 3.13 1.13 1.13", "Mo -3.13 -1.13 -1.13", "Mo 1.60 -1.13 -3.38", "Mo -1.60 1.13 3.38", "Mo 1.60 1.13 3.38", "Mo -1.60 -1.13 -3.38", "Mo 1.60 -3.39 -1.13", "Mo -1.60 3.39 1.13", "Mo 1.60 3.39 1.14", "Mo -1.60 -3.39 -1.14"]}}, "run_times": ["PBEsol relaxation of the host alone in the dipole's cell, with a search for lower electronic states, in our DFT code (588 atoms): 166 s on one H200.", "a search of a defect's sites and shapes, with the learned potential PET-MAD, 2 runs (252 to 588 atoms): 181 to 275 s each on 16 vCPUs (AMD EPYC).", "PBEsol relaxation of the defect in the dipole's cell, with a search for lower electronic states, in our DFT code, 4 runs (589 atoms): 173 to 183 s each on one H100.", "PBEsol single point of the host alone in the dipole's cell, on a finer mesh, in our DFT code (588 atoms): 70 s on one H200.", "PBEsol single point of the defect in the dipole's cell, on a finer mesh, in our DFT code (589 atoms): 86 s on one H100.", "r²SCAN single point of the defect in the dipole's cell, with a search for lower electronic states, in our DFT code (589 atoms): 259 s on one H100.", "r²SCAN single point of the host alone in the dipole's cell, with a search for lower electronic states, in our DFT code (588 atoms): 254 s on one H200.", "RPBE single point of the defect in the dipole's cell, with a search for lower electronic states, in our DFT code (589 atoms): 144 s on one H100.", "RPBE single point of the host alone in the dipole's cell, with a search for lower electronic states, in our DFT code (588 atoms): 136 s on one H200.", "PBEsol relaxation of the host alone in the perfect supercell, with a search for lower electronic states, in our DFT code (252 atoms): 1,207 s on 16 vCPUs (AMD EPYC).", "PBEsol relaxation of the defect in the perfect supercell, with a search for lower electronic states, in our DFT code (253 atoms): 6,312 s on 16 vCPUs (Intel Xeon).", "PBEsol single point of the host alone in the perfect supercell, on a finer mesh, in our DFT code (252 atoms): 23 s on one H200.", "PBEsol single point of the defect in the perfect supercell, on a finer mesh, in our DFT code (253 atoms): 31 s on one H100.", "r²SCAN single point of the defect in the perfect supercell, with a search for lower electronic states, in our DFT code (253 atoms): 54 s on one H100.", "r²SCAN single point of the host alone in the perfect supercell, with a search for lower electronic states, in our DFT code (252 atoms): 2,073 s on 16 vCPUs (AMD EPYC).", "RPBE single point of the defect in the perfect supercell, with a search for lower electronic states, in our DFT code (253 atoms): 32 s on one H100.", "RPBE single point of the host alone in the perfect supercell, with a search for lower electronic states, in our DFT code (252 atoms): 1,298 s on 16 vCPUs (AMD EPYC)."]}